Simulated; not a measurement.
{"reaction": "Ta(CH3)3Cl2 + Zn(C2H5)2 → Ta(C2H5)(CH3)2Cl2 + Zn(C2H5)(CH3)", "what": "Exchange of ligands in the gas: CH3 on Ta changes places with C2H5 on the Zn of Zn(C2H5)2.", "about": "One reaction of two uncharged molecules in the gas. The first is a precursor for atomic layer or chemical vapour deposition, a fragment of one or the product of its earlier exchanges, and the other a co-reactant, etchant, by-product or radical that it may meet. Such reactions run where doses overlap, and are only analogues of those on a surface. The reaction was listed by rule, so the same pair may react faster in another way, and its molecules may never have been made. Each is taken as a monomer, though some, such as BH3 and many of Al's, dimerise. Formulas show which atoms are joined, and no multiple bonds.", "method": {"program": "PySCF 2.15.1, in Gaussian basis sets with density fitting. Elements beyond Kr have scalar-relativistic core potentials, and lighter ones no relativity.", "search": "The learned potential OrbMol-v2 searched each molecule's shapes, conformers and spins. It sought the path from random guesses with the bonds half made, and by drawing the free molecules together, and followed each saddle down on both sides. Isomers of one complex are taken to interconvert freely.", "structures": "The lowest few forms of each molecule and the lowest path's saddles were relaxed in ωB97X-D3(BJ), in def2-TZVP with def2-SVP on C and H. So were that path's intermediates, and the reactants' complex and the deepest one where the potential binds them by over 34 kJ/mol, in one whole spin. That functional also gave the harmonic vibrations (by finite differences), the dipoles, the Mayer bond orders and the Hirshfeld charges, whose free atoms are spherical, spin-restricted Hartree–Fock ones.", "energies": "Single points on those structures in def2-TZVPD, with no counterpoise correction. ωB97M-V is the main method, and each molecule has the spin that is lowest in it. Open shells are unrestricted, and so is a singlet saddle, pair's complex or molecule with a partly filled d shell, where ωB97X-D3(BJ) finds that lower. Those states were tested for stability only in that functional, from which the others start. The d⁰ molecules of Cr, Ru and Os were tested too, unless a doubt says otherwise, but are taken as open shells only where all four functionals prefer that by 8 kJ/mol or more, since exact exchange favours it. Other singlet molecules are restricted and untested. r²SCAN has no exact exchange, and usually puts barriers too low. Spin–orbit coupling is left out, but for the levels of free O, OH and halogen atoms, which are from separate first-order PBE0 runs in our DFT code.", "CCSD(T)": "On restricted Hartree–Fock orbitals with a frozen core, in def2-TZVPP, plus MP2's change on going to def2-QZVPP. It isn't extrapolated to a complete basis. Transition metals' outer s and p shells, and the d shells of Ga to Br and In to I, are correlated in these valence bases with no counterpoise correction, which overbinds their saddles and complexes (by up to 26 kJ/mol, or 39%, in a few tests in MP2).", "thermal_terms": "Ideal gases at 1 bar, of rigid rotors with unscaled harmonic vibrations, each in one conformer. The entropy of modes under about 100 cm⁻¹ is damped by Grimme's formula. All the methods share these terms."}, "known_errors": ["Against measurements on small molecules, ωB97M-V missed three of our five marks. Its reaction enthalpies are off by 7 kJ/mol on average (8%) in 27 cases with no transition metal, which passed, and by 20 (24%) in 14 with one, which missed. Its 16 rates of abstraction are off threefold on average, which passed. Its 12 other rates are off twentyfold, and their changes between like cases by 106%, which missed. The worst are its only two of transition metals: Ti(NMe2)4 with NH3 is ten million times too slow, for no known reason, and Fe(CO)4 with H2, which changes spin, 20,000 times too fast. Its 20 activation energies are off by 7 kJ/mol (42%), which missed. In that order CCSD(T), which lacks that Ti case, is off by 6%, 16%, elevenfold, eightfold and 21%. Four more cases have no calculated rate. Nearly all the rates are of silanes and germanes, and none is of Mo, W, Ru, Rh or Ir, nor of an exchange between centres, a silylation, an addition to an oxo or a transfer of O.", "In 47 random cases with a rate, most of them small, a separate search from other random starts gave one over ten times higher in 1 (2%), by 300,000 times, and over ten times lower in 2.", "DFT refines only the potential's lowest saddle for a stage, unless that fails. "], "molecules": {"Ta(CH3)3Cl2": {"spin": "singlet", "reacting_bonds": ["Ta–C 2.14 Å, order 1.10"], "charges_e": ["Ta +0.68"], "dipole_D": 0.05, "symmetry_number": 6}, "Zn(C2H5)2": {"spin": "singlet", "reacting_bonds": ["Zn–C 1.96 Å, order 0.97"], "charges_e": ["Zn +0.48"], "dipole_D": 0.13, "symmetry_number": 2}, "Ta(C2H5)(CH3)2Cl2": {"search": "This form is from a further search, which made its ligands change places. It's 24 kJ/mol under the first search's in ωB97M-V, from which the path was sought.", "spin": "singlet", "reacting_bonds": ["Ta–C 2.14 Å, order 1.05"], "charges_e": ["Ta +0.66"], "dipole_D": 0.45, "symmetry_number": 1}, "Zn(C2H5)(CH3)": {"spin": "singlet", "reacting_bonds": ["Zn–C 1.94 Å, order 1.01"], "charges_e": ["Zn +0.48"], "dipole_D": 0.09, "symmetry_number": 1}}, "reaction_enthalpy_at_298_K_kJ_mol": {"ωB97M-V": -13.6, "PW6B95-D3(BJ)": -13.7, "PBE0-D3(BJ)": -12.9, "r²SCAN-D4": -12.7, "CCSD(T)": -14.1, "range": "1.4 kJ/mol, 10% of their mean size", "signs": "agree"}, "of_which_zero_point_kJ_mol": 0.5, "reaction_entropy_at_298_K_J_mol_K": 12.7, "ωB97M-V_reaction_free_energy_at_1_bar_kJ_mol": {"100 °C": -18.3, "200 °C": -19.6, "300 °C": -20.8, "400 °C": -22.1}, "paths": [{"whole_spin": "singlet", "tries": 394, "path": "The lowest found, which DFT didn't confirm whole, so it has no rate. A lower one may exist.", "stages": [{"no_saddle_in_DFT": "The potential has one between the reactants' complex and an intermediate that of the reacting bonds has only the old Ta–C and the new Ta–C and the new Zn–C. DFT converged one from it, but its descents didn't reach those minima.", "electronic_energy_of_the_potentials_saddle_over_the_free_reactants_kJ_mol": {"ωB97M-V": 18.2, "PW6B95-D3(BJ)": 20.1, "PBE0-D3(BJ)": 29.7, "r²SCAN-D4": 30.8, "range": "12.6 kJ/mol, 51% of their mean size", "signs": "agree"}}, {"imaginary_mode_cm-1": "42i", "enthalpy_over_the_free_reactants_at_298_K_kJ_mol": {"ωB97M-V": 11.0, "PW6B95-D3(BJ)": 8.9, "PBE0-D3(BJ)": 16.0, "r²SCAN-D4": 18.2, "range": "9.3 kJ/mol, 69% of their mean size", "signs": "agree"}, "of_which_zero_point_kJ_mol": 6.9, "entropy_at_298_K_J_mol_K": -206.6, "parting": ["Ta–C 2.39 Å, order 0.62", "Zn–C 2.49 Å, order 0.14"], "forming": ["Ta–C 2.23 Å, order 0.95", "Zn–C 2.12 Å, order 0.53"], "other_bonds_between_the_two": ["Ta–Zn 2.82 Å, order 0.14", "Cl–Zn 2.36 Å, order 0.49"], "charge_on_the_first_reactants_atoms_e": -0.1, "structure_Å": "Ta 0.00 0.00 0.00; C 0.03 -1.81 -1.18; H 0.70 -1.68 -2.05; H -0.99 -1.92 -1.59; H 0.30 -2.75 -0.67; C 0.09 -1.20 2.06; H 0.93 -1.78 2.49; H -0.28 -1.89 1.27; H -0.72 -1.16 2.80; C -2.00 0.10 0.82; H -2.53 0.84 0.20; H -2.46 -0.89 0.61; H -2.15 0.35 1.87; Cl 0.35 2.25 1.13; Cl -0.40 1.20 -1.95; Zn 1.24 0.53 2.47; C 2.22 -0.08 0.26; H 2.33 0.30 -0.78; H 2.76 0.69 0.84; C 2.95 -1.42 0.42; H 2.51 -2.21 -0.21; H 2.91 -1.77 1.46; H 4.01 -1.33 0.15; C 2.42 0.73 4.04; H 1.94 1.41 4.76; H 3.34 1.25 3.72; C 2.77 -0.60 4.71; H 1.87 -1.13 5.08; H 3.43 -0.47 5.58; H 3.28 -1.29 4.02"}], "lowest_complexes_found": [{"what": "the products' complex", "enthalpy_over_the_free_reactants_at_298_K_kJ_mol": {"ωB97M-V": -31.9, "PW6B95-D3(BJ)": -34.1, "PBE0-D3(BJ)": -30.5, "r²SCAN-D4": -29.4, "range": "4.7 kJ/mol, 15% of their mean size", "signs": "agree"}, "entropy_at_298_K_J_mol_K": -163.0, "parting": ["Ta–C 4.68 Å, order 0.00", "Zn–C 3.71 Å, order 0.00"], "forming": ["Ta–C 2.14 Å, order 1.06", "Zn–C 1.95 Å, order 1.02"], "charge_on_the_first_reactants_atoms_e": -0.1}, {"what": "an intermediate with both the old and the new bonds, off the path that was found", "enthalpy_over_the_free_reactants_at_298_K_kJ_mol": {"ωB97M-V": 9.0, "PW6B95-D3(BJ)": 8.0, "PBE0-D3(BJ)": 15.3, "r²SCAN-D4": 17.7, "range": "9.7 kJ/mol, 78% of their mean size", "signs": "agree"}, "entropy_at_298_K_J_mol_K": -194.4, "parting": ["Ta–C 2.32 Å, order 0.76", "Zn–C 2.42 Å, order 0.19"], "forming": ["Ta–C 2.21 Å, order 0.90", "Zn–C 2.23 Å, order 0.35"], "other_bonds_between_the_two": ["Cl–Zn 2.29 Å, order 0.64"], "charge_on_the_first_reactants_atoms_e": -0.13}, {"what": "the reactants' complex", "enthalpy_over_the_free_reactants_at_298_K_kJ_mol": {"ωB97M-V": -14.1, "PW6B95-D3(BJ)": -20.6, "PBE0-D3(BJ)": -13.3, "r²SCAN-D4": -12.5, "range": "8.1 kJ/mol, 54% of their mean size", "signs": "agree"}, "entropy_at_298_K_J_mol_K": -168.1, "parting": ["Ta–C 2.15 Å, order 1.11", "Zn–C 1.96 Å, order 0.97"], "forming": ["Ta–C 3.95 Å, order 0.02", "Zn–C 3.26 Å, order 0.04"], "charge_on_the_first_reactants_atoms_e": 0.03}]}], "run_times": ["search over shapes, conformers and spins, with the learned potential OrbMol-v2, 4 runs (12 to 18 atoms): 16 to 82 s each on 4 vCPUs (AMD EPYC, Intel Xeon).", "ωB97X-D3(BJ) relaxations and vibrations, and single points in four functionals, in PySCF, 4 runs (15 to 18 atoms): 303 to 1,724 s each on 8 vCPUs (AMD EPYC, Intel Xeon).", "ωB97X-D3(BJ) relaxations and vibrations, and single points in four functionals, in PySCF (12 atoms): 303 s on 4 vCPUs (Intel Xeon).", "search for a reaction's path, with the learned potential OrbMol-v2, 2 runs (30 atoms): 2,014 to 2,307 s each on 16 vCPUs (AMD EPYC, Intel Xeon).", "ωB97X-D3(BJ) saddle search and vibrations, and single points in four functionals, in PySCF, 2 runs (30 atoms): 9,573 to 10,192 s each on 16 vCPUs (AMD EPYC, Intel Xeon).", "ωB97X-D3(BJ) relaxation of a complex, its vibrations, and single points in four functionals, in PySCF, 3 runs (30 atoms): 4,082 to 5,367 s each on 16 vCPUs (AMD EPYC).", "CCSD(T) in a triple-zeta basis, and MP2 in that and a quadruple-zeta one, in PySCF, 2 runs (15 atoms): 1,568 to 2,307 s each on 16 vCPUs (AMD EPYC).", "search for forms with the ligands in other places, with the learned potential OrbMol-v2 (18 atoms): 41 s on 4 vCPUs (AMD EPYC).", "CCSD(T) in a triple-zeta basis, and MP2 in that and a quadruple-zeta one, in PySCF (18 atoms): 4,580 s on 32 vCPUs (AMD EPYC).", "CCSD(T) in a triple-zeta basis, and MP2 in that and a quadruple-zeta one, in PySCF (12 atoms): 575 s on 8 vCPUs (AMD EPYC)."]}